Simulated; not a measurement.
{"material": "C2/m CuAl(001) on I-42d MgSiAs₂(001)", "family": "metals on semiconductors and insulators", "design": {"substrate": "MgSiAs2", "film": "CuAl", "fit": 1}, "method": "One abrupt interface between two stoichiometric slabs in vacuum, at 0 K, with the film strained to the substrate. Indices are on the axes of each space group's standard setting. Each crystal was relaxed beforehand in r²SCAN+rVV10 in VASP. The learned potential PET-MAD ranked its faces and endings, and with D3 chose the arrangement, and but for magnetic metals and some other magnets set the film's thinning and inner displacements and each slab's far face, which DFT holds as they are. r²SCAN+rVV10 in our DFT code (PAW, 480 eV, dipole correction) relaxed up to 6 Å on each side of the interface, and the same atoms of each slab alone, for up to three pairs of endings. The values are those of the pair with the highest work of separation less the cost of its two cuts, which is the potential's less what the bare slabs gain in DFT. Band edges are those of the unstrained bulk crystals in HSE06, plus any spin–orbit shift from r²SCAN in VASP, lined up by the atoms' potentials in each slab's middle, and followed to the interface along any field there.", "check_against_measurements": {"summary": "The barriers were compared with published measurements on 249 pairs, whatever face was measured and with a pair's two barriers related by its measured gap, and were 0.45 eV off for electrons and 0.53 for holes (root mean square), with the largest misses on wide gaps. Their differences between two substrates under one metal beat predicting none, though for electrons only narrowly without the gaps of over 5 eV, but those between two metals on one substrate didn't: they were 0.44 eV off against 0.38, though 70% of those measured at 0.2 eV or more had the right sign. The works were compared with those of 62 pairs, mostly from liquid drops on ceramics or glass and then raised by 28% (the median by which the solid metals' calculated surface energies exceed their liquids' measured surface tensions), and were 0.76 J/m² too high on average, most of all on nitrides, SiC and diamond, and their differences were worse than predicting none (1.04 against 0.54 J/m²). The dipole is unchecked. Where two metals' barriers were calculated to differ by 0.65 eV or more, the measured difference was typically a third of that, so a ranking of metals is the calculation's, and may not hold in real contacts. The 25 electron barriers that were calculated at 0.6 eV or less, with 1.5 eV or more for holes, were 0.5 eV too low on average. About a fifth of the library was added after this comparison: most of its magnets, ordered alloys and semimetals, every crystal of over 24 atoms, and those with Pr, Nd or a noble gas. Eleven electron barriers with those metals, seven of them Cr's, were then 0.77 eV off, or 0.43 without Cr on BN, which was 2.2 eV too low. Three more were stopped unfinished.", "properties": {"electron barrier": {"bar": "missed, with an error in a change of substrate of 0.63 eV, against a bar of 0.40 and 1.31 for predicting no change", "least_change_taken_as_resolved": "0.65 eV"}, "hole barrier": {"bar": "missed, with an error in a change of substrate of 0.80 eV, against a bar of 0.40 and 1.71 for predicting no change", "least_change_taken_as_resolved": "0.8 eV"}}, "failed": {"a barrier's change between two metals on one substrate": "an error of 0.44 eV, against a bar of 0.40 and 0.38 for predicting no change", "work of separation": "an error in a change of 1.04 J/m², against a bar of 0.45 and 0.54 for predicting no change"}}, "known_limit": "Against measurements of liquid metals on crystals with a gap, this method's works of separation did worse than predicting no change. They are those of ideal, clean faces, and can be many times the measured ones, above all on diamond, SiC and nitrides. Our DFT code often warns that a k-mesh, which is shifted off Γ, lacks the crystal's symmetry. For 107 bulk crystals with that warning, the HSE06 gaps were within 0.1 eV of VASP's. Its effect on the slabs is untested.", "warnings": ["Nothing tests how far the two crystals would react in time, or whether this interface could be grown. Other faces, endings or oxygen contents can give very different values."], "caution": "Some of these results are doubtful; see the notes after them.", "substrate": {"formula": "MgSiAs2", "space_group": "I-42d", "lattice_lengths_A": [5.901, 5.901, 10.67], "face": "(001)", "cells_in_the_ending": 1, "outer_planes_before_relaxing": "As, MgSi at 1.3 Å, As₂ at 2.7 Å (the cut goes through a plane of As₂, and leaves it partly filled, with As)", "on_the_relaxed_bare_face": "each element's outermost atom lies at a depth of 0.0 Å for As, 0.6 Å for Mg and 1.6 Å for Si", "hse06_gap_eV": 1.76, "r2scan_rvv10_gap_without_spin_orbit_coupling_eV": 1.47, "spin_orbit_coupling_included": true, "bare_ionisation_energy_eV": 5.5, "bare_electron_affinity_eV": 3.74}, "film": {"formula": "CuAl", "space_group": "C2/m", "lattice_lengths_A": [11.932, 4.062, 6.834], "face": "(001)", "cells_in_the_ending": 1, "outer_planes_before_relaxing": "Cu₂, Al₂ at 1.4 Å, Al at 1.7 Å, Cu₂ at 3.0 Å", "on_the_relaxed_bare_face": "each element's outermost atom lies at a depth of 0.0 Å for Cu and 1.2 Å for Al", "note": "The lattice lengths are the unstrained crystal's, and the bare levels the strained film's.", "bare_work_function_eV": 4.44}, "fit": "3 cells of CuAl(001) on 2 of MgSiAs₂(001), with [130] along [110], in 69.6 Å² and 162 atoms; the film is strained by −1.1% and −3.2% in the plane and +1.8% along its normal", "values": {"electron_barrier_eV": 0.94, "hole_barrier_eV": 0.81, "work_of_separation_J_per_m2": 1.93, "shortest_distance_across_A": 2.31, "interface_dipole_eV": -0.25}, "standard_errors": {}, "definitions": {"electron_barrier_eV": "The substrate's conduction edge less the Fermi level.", "hole_barrier_eV": "The Fermi level less the substrate's valence edge.", "work_of_separation_J_per_m2": "The energy to part the interface into two relaxed slabs, with the film still strained.", "shortest_distance_across_A": "The shortest distance between an atom of the substrate and one of the film.", "interface_dipole_eV": "How far joining raises the film's levels against the substrate's, from where a common vacuum level puts them."}, "search": ["the learned potential PET-MAD, with D3's dispersion, relaxed 120 placings of 3 pairs of endings, and has a work of separation of 2.07 J/m² for this one", "MgSiAs₂ ends, before relaxing and in one cell of its face, in As, MgSi at 1.3 Å, As₂ at 2.7 Å (the cut goes through a plane of As₂, and leaves it partly filled, with As)", "CuAl ends, before relaxing and in one cell of its face, in Cu₂, Al₂ at 1.4 Å, Al at 1.7 Å, Cu₂ at 3.0 Å"], "other_endings": ["in the same DFT with CuAl ending in Cu₂, CuAl₂ at 1.3 Å, Cu₂ at 2.7 Å, which ranks 0.21 J/m² behind: electron barrier 0.98 eV, hole barrier 0.78 eV, dipole +0.10 eV and work of separation 1.83 J/m², with a bare work function of 4.82 eV for CuAl and Cu–Si nearest across (its joined cell's furthest atom, of Mg, moved 1.13 Å; less sure, for a rearranged bare slab)", "in the same DFT with CuAl ending in CuAl₂, Cu₂ at 1.3 Å, Al₂ at 2.7 Å, which ranks 0.42 J/m² behind: electron barrier 1.11 eV, hole barrier 0.65 eV, dipole −0.97 eV and work of separation 1.51 J/m², with a bare work function of 3.89 eV for CuAl and Al–As nearest across (its joined cell's furthest atom, of As, moved 1.01 Å; less sure, for a rearranged bare slab and the start of a reaction or of mixing)"], "bonding": "shortest distance across 2.31 Å (Cu–Si, the film's atom first); contacts within 1.17 times their covalent radii and 0.7 Å of both atoms' shortest: Cu–Si 7.2 per nm² at 2.31–2.58 Å, Cu–As 8.6 per nm² at 2.34–2.91 Å, Al–As 4.3 per nm² at 2.53–2.67 Å, Cu–Mg 4.3 per nm² at 2.58–3.03 Å, Al–Mg 1.4 per nm² at 2.98 Å", "structure": {"cell_A": [[5.901, 5.901, 0.0], [-5.901, 5.901, 0.0], [0.0, 0.0, 53.76]], "symbols": "As Mg Si As As Mg Si As As Mg Si As As Mg Si As As Mg Si As As Mg Si As As Mg Si As As Mg Si As As Mg Si As As Mg Si As As Mg Si As As Mg Si As As Mg Si As As Mg Si As As Mg Si As As Mg Si As As Mg Si As As Mg Si As Al Cu Al Cu Cu Al Al Al Cu Cu Al Cu Al Cu Cu Al Al Al Cu Cu Al Cu Al Cu Cu Al Al Al Cu Cu Al Cu Al Cu Cu Al Al Al Cu Cu Al Cu Al Cu Cu Al Al Al Cu Cu Al Cu Al Cu Cu Al Al Al Cu Cu Al Cu Al Cu Cu Al Al Al Cu Cu Al Cu Al Cu Cu Al Al Al Cu Cu Al Cu Al Cu Cu Al Al Al Cu Cu", "substrate_atoms": 72, "positions_from_the_learned_potential_A": [[1.15, 3.68, 6.81], [-5.56, 5.65, 8.23], [2.47, 3.3, 8.51], [-4.2, 7.34, 9.67], [4.2, 4.5, 9.57], [-0.06, 2.93, 10.92], [-2.93, 5.9, 11.04], [-1.48, 7.18, 12.35], [1.45, 4.61, 12.3], [2.95, 2.95, 13.66], [0.0, 0.0, 13.66], [-1.26, 10.33, 14.99], [1.26, 1.48, 14.99], [-2.95, 5.9, 16.32], [0.0, 2.95, 16.32], [1.48, 4.21, 17.66], [-1.48, 7.59, 17.66], [0.0, 0.0, 18.99], [2.95, 2.95, 18.99], [-4.21, 7.38, 20.32], [4.21, 4.43, 20.32], [0.0, 2.95, 21.66], [-2.95, 5.9, 21.66], [-1.48, 7.16, 22.99], [1.48, 4.64, 22.99], [2.95, 2.95, 24.33], [0.0, 0.0, 24.33], [-1.26, 10.3, 25.68], [1.32, 1.44, 25.65], [-2.93, 5.91, 27.22], [0.0, 3.01, 26.77], [1.47, 4.09, 28.18], [-1.27, 7.44, 28.64], [0.17, 0.24, 29.7], [-3.45, 8.23, 29.45], [3.58, 5.4, 30.27], [1.15, 9.58, 6.81], [0.34, 5.65, 8.23], [2.47, 9.2, 8.51], [1.7, 7.34, 9.67], [-1.7, 4.5, 9.57], [-0.06, 8.84, 10.92], [2.97, 5.9, 11.04], [4.43, 7.18, 12.35], [-4.45, 4.61, 12.3], [-2.95, 2.95, 13.66], [0.0, 5.9, 13.66], [-1.26, 4.43, 14.99], [1.26, 7.38, 14.99], [2.95, 5.9, 16.32], [0.0, 8.85, 16.32], [1.48, 10.11, 17.66], [-1.48, 1.69, 17.66], [0.0, 5.9, 18.99], [-2.95, 2.95, 18.99], [1.69, 7.38, 20.32], [-1.69, 4.43, 20.32], [0.0, 8.85, 21.66], [2.95, 5.9, 21.66], [4.43, 7.16, 22.99], [-4.43, 4.64, 22.99], [-2.95, 2.95, 24.33], [0.0, 5.9, 24.33], [-1.34, 4.5, 25.61], [1.26, 7.36, 25.7], [2.96, 5.85, 27.03], [-0.05, 8.79, 27.05], [1.4, 10.03, 28.44], [-1.35, 1.71, 28.08], [0.85, 5.76, 30.11], [-2.66, 3.0, 29.51], [-2.24, 5.12, 30.65], [-2.68, 7.24, 46.95], [-4.64, 5.82, 46.93], [1.26, 4.41, 46.83], [1.26, 2.09, 45.74], [3.22, 3.64, 45.67], [-4.65, 5.73, 44.4], [-2.68, 7.71, 44.15], [1.25, 3.77, 43.89], [-2.68, 5.86, 42.67], [1.26, 1.55, 42.62], [3.22, 5.17, 41.34], [1.25, 3.73, 41.33], [-2.68, 8.19, 41.31], [-2.68, 5.9, 40.03], [1.26, 1.61, 39.95], [1.24, 3.68, 38.71], [-4.64, 5.66, 38.47], [-2.66, 7.63, 38.23], [3.22, 3.8, 36.99], [1.26, 5.41, 36.91], [1.26, 3.11, 35.65], [-2.68, 7.59, 35.65], [-4.64, 6.15, 35.61], [3.23, 3.83, 34.31], [1.25, 5.47, 34.32], [-2.66, 7.54, 33.11], [1.18, 3.66, 32.8], [-4.58, 5.57, 32.53], [1.34, 1.77, 31.4], [3.18, 3.39, 31.44], [-0.71, 1.34, 46.95], [3.22, 5.82, 46.93], [-2.68, 4.41, 46.83], [3.22, 7.99, 45.74], [-0.71, 3.64, 45.67], [3.22, 5.73, 44.4], [-0.71, 1.81, 44.15], [-2.68, 3.77, 43.89], [5.19, 5.86, 42.67], [3.22, 7.45, 42.62], [-0.71, 5.17, 41.34], [-2.68, 3.73, 41.33], [-0.71, 2.29, 41.31], [5.18, 5.9, 40.03], [3.23, 7.51, 39.95], [-2.69, 3.68, 38.71], [3.22, 5.66, 38.47], [-0.7, 1.73, 38.23], [-0.72, 3.8, 36.99], [-2.67, 5.41, 36.91], [-2.69, 3.1, 35.68], [-0.71, 1.68, 35.63], [3.23, 6.15, 35.64], [-0.73, 3.84, 34.38], [-2.68, 5.42, 34.32], [-0.66, 1.62, 32.99], [-2.68, 3.55, 32.77], [3.22, 5.65, 32.76], [3.11, 7.53, 31.35], [-0.67, 3.35, 31.21], [1.26, 7.24, 46.95], [-0.71, 5.82, 46.93], [-0.71, 10.32, 46.83], [-0.71, 7.99, 45.74], [1.25, 9.55, 45.67], [-0.71, 5.73, 44.4], [1.25, 7.71, 44.15], [-0.71, 9.67, 43.89], [1.26, 5.86, 42.67], [-0.71, 7.45, 42.62], [-4.64, 5.17, 41.34], [-0.71, 9.63, 41.33], [1.26, 8.19, 41.31], [1.25, 5.9, 40.03], [-0.7, 7.51, 39.95], [-0.72, 9.58, 38.71], [-0.71, 5.66, 38.47], [1.27, 7.63, 38.23], [1.25, 9.7, 36.99], [5.2, 5.41, 36.91], [-0.71, 9.03, 35.62], [1.25, 7.59, 35.61], [-0.72, 6.17, 35.65], [1.26, 9.76, 34.32], [5.2, 5.44, 34.27], [1.18, 7.57, 32.96], [-0.62, 9.6, 32.59], [-0.71, 5.62, 32.69], [-0.81, 7.59, 31.19], [1.27, 9.24, 30.99]], "relaxed_positions_A": [[1.15, 3.68, 6.81], [-5.56, 5.65, 8.23], [2.47, 3.3, 8.51], [-4.2, 7.34, 9.67], [4.2, 4.5, 9.57], [-0.06, 2.93, 10.92], [-2.93, 5.9, 11.04], [-1.48, 7.18, 12.35], [1.45, 4.61, 12.3], [2.95, 2.95, 13.66], [0.0, 0.0, 13.66], [-1.26, 10.33, 14.99], [1.26, 1.48, 14.99], [-2.95, 5.9, 16.32], [0.0, 2.95, 16.32], [1.48, 4.21, 17.66], [-1.48, 7.59, 17.66], [0.0, 0.0, 18.99], [2.95, 2.95, 18.99], [-4.21, 7.38, 20.32], [4.21, 4.43, 20.32], [0.0, 2.95, 21.66], [-2.95, 5.9, 21.66], [-1.48, 7.16, 22.99], [1.48, 4.64, 22.99], [2.95, 2.95, 24.33], [0.0, 0.0, 24.33], [-1.26, 10.3, 25.69], [1.34, 1.42, 25.66], [-2.9, 5.86, 27.21], [0.0, 2.98, 26.8], [1.43, 4.16, 28.18], [-1.35, 7.48, 28.67], [0.1, 0.25, 29.78], [-3.42, 8.43, 29.54], [3.51, 5.41, 30.36], [1.15, 9.58, 6.81], [0.34, 5.65, 8.23], [2.47, 9.2, 8.51], [1.7, 7.34, 9.67], [-1.7, 4.5, 9.57], [-0.06, 8.84, 10.92], [2.97, 5.9, 11.04], [4.43, 7.18, 12.35], [-4.45, 4.61, 12.3], [-2.95, 2.95, 13.66], [0.0, 5.9, 13.66], [-1.26, 4.43, 14.99], [1.26, 7.38, 14.99], [2.95, 5.9, 16.32], [0.0, 8.85, 16.32], [1.48, 10.11, 17.66], [-1.48, 1.69, 17.66], [0.0, 5.9, 18.99], [-2.95, 2.95, 18.99], [1.69, 7.38, 20.32], [-1.69, 4.43, 20.32], [0.0, 8.85, 21.66], [2.95, 5.9, 21.66], [4.43, 7.16, 22.99], [-4.43, 4.64, 22.99], [-2.95, 2.95, 24.33], [0.0, 5.9, 24.33], [-1.32, 4.47, 25.61], [1.24, 7.39, 25.7], [2.93, 5.86, 26.96], [-0.05, 8.81, 27.1], [1.41, 10.05, 28.5], [-1.39, 1.68, 28.08], [0.82, 5.76, 30.18], [-2.6, 3.02, 29.57], [-2.35, 5.19, 30.76], [-2.68, 7.23, 47.09], [-4.65, 5.81, 47.07], [1.25, 4.41, 46.98], [1.25, 2.09, 45.88], [3.21, 3.64, 45.81], [-4.65, 5.73, 44.54], [-2.69, 7.71, 44.29], [1.25, 3.77, 44.03], [-2.68, 5.85, 42.81], [1.25, 1.55, 42.76], [3.22, 5.16, 41.49], [1.25, 3.72, 41.47], [-2.69, 8.18, 41.45], [-2.69, 5.9, 40.17], [1.26, 1.61, 40.09], [1.24, 3.68, 38.85], [-4.65, 5.65, 38.62], [-2.67, 7.63, 38.38], [3.21, 3.8, 37.14], [1.25, 5.41, 37.06], [1.25, 3.14, 35.76], [-2.68, 7.6, 35.77], [-4.65, 6.14, 35.74], [3.22, 3.84, 34.42], [1.24, 5.51, 34.42], [-2.68, 7.55, 33.19], [1.17, 3.69, 32.88], [-4.58, 5.59, 32.59], [1.34, 1.8, 31.43], [3.2, 3.43, 31.58], [-0.72, 1.33, 47.09], [3.22, 5.81, 47.07], [-2.69, 4.41, 46.98], [3.21, 7.99, 45.88], [-0.72, 3.64, 45.81], [3.22, 5.73, 44.54], [-0.72, 1.81, 44.29], [-2.69, 3.77, 44.03], [5.18, 5.85, 42.81], [3.22, 7.45, 42.76], [-0.72, 5.16, 41.49], [-2.69, 3.72, 41.47], [-0.72, 2.28, 41.45], [5.18, 5.9, 40.17], [3.22, 7.51, 40.09], [-2.7, 3.68, 38.85], [3.22, 5.65, 38.62], [-0.7, 1.73, 38.38], [-0.73, 3.8, 37.14], [-2.68, 5.41, 37.06], [-2.69, 3.13, 35.8], [-0.72, 1.68, 35.76], [3.23, 6.13, 35.77], [-0.73, 3.84, 34.49], [-2.68, 5.46, 34.43], [-0.65, 1.63, 33.06], [-2.68, 3.58, 32.86], [3.21, 5.68, 32.86], [3.17, 7.57, 31.43], [-0.69, 3.37, 31.26], [1.25, 7.23, 47.09], [-0.72, 5.81, 47.07], [-0.72, 10.31, 46.98], [-0.72, 7.99, 45.88], [1.25, 9.54, 45.81], [-0.72, 5.73, 44.54], [1.25, 7.71, 44.29], [-0.72, 9.67, 44.03], [1.25, 5.85, 42.81], [-0.72, 7.45, 42.76], [-4.65, 5.16, 41.49], [-0.72, 9.62, 41.47], [1.25, 8.18, 41.45], [1.24, 5.9, 40.17], [-0.71, 7.51, 40.09], [-0.73, 9.58, 38.85], [-0.72, 5.65, 38.62], [1.26, 7.63, 38.38], [1.24, 9.7, 37.14], [5.19, 5.41, 37.06], [-0.72, 9.07, 35.72], [1.25, 7.6, 35.73], [-0.72, 6.16, 35.79], [1.26, 9.75, 34.42], [5.2, 5.47, 34.38], [1.2, 7.57, 32.99], [-0.6, 9.65, 32.66], [-0.71, 5.61, 32.73], [-0.79, 7.63, 31.27], [1.29, 9.28, 31.0]], "largest_force_eV_per_A": 0.033}, "notes_on_the_results": {"warnings": ["MgSiAs₂'s bare levels, and so the dipole, are those of its partly filled plane, and may be far from a real surface's. So may the line-up, where the crystals hardly bond.", "The joined cell has rearranged, moving an atom of As in MgSiAs₂ by 1.4 Å, and another search could end elsewhere.", "The crystals have begun to react or mix, and the values include that. These atoms have lost at least half of their shortest bonds to their own crystal, and are bonded to the other: 1 As of MgSiAs₂ (from Mg to Cu).", "Alone, the slab of MgSiAs₂ has rearranged, moving an atom of Mg by 1.5 Å. Its bare levels are that slab's, and the work is measured against it."]}, "run_times": ["structure search with the learned potential PET-MAD and D3 (162 atoms): 1,070 s on 16 vCPUs (AMD EPYC).", "r²SCAN+rVV10 potentials and edges of a bulk crystal in our DFT code (8 atoms): 14 s on 16 vCPUs (Intel Xeon).", "HSE06 band edges of a bulk crystal in our DFT code (8 atoms): 16 s on 16 vCPUs (AMD EPYC).", "r²SCAN+rVV10 relaxation of a slab in our DFT code, 7 runs (72 to 162 atoms): 52 to 732 s each on 16 vCPUs (AMD EPYC).", "r²SCAN+rVV10 single point of a slab in our DFT code, 7 runs (72 to 162 atoms): 65 to 596 s each on 16 vCPUs (AMD EPYC, Intel Xeon)."]}